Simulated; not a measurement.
{"formula": "Ra2AlCmO5", "space_group": "P2_1/m", "property": "orbital make-up of the electronic states", "method": {"name": "r²SCAN, with Löwdin's projections of the states", "program": "our DFT code", "known_error": "In our tests on 61 crystals, our DFT code and VASP agreed within 0.05 eV on a centre and 1 point on a share nine times in ten, but another choice of orbitals often changes a share by 10 to 60% of itself, and typically moves a centre by 0.1 eV, or by 0.3 for an early metal's d and 0.7 for a metal's p."}, "notes": ["Our DFT code projects the states on free atoms' orbitals, made orthogonal by Löwdin's method, and our own script averages over energy, so counts and shares are approximate.", "A shell's centre is the mean energy of the middle 80% of its filled states, over all its element's atoms, and its marks are the means around their 10% and 90% points. Its count includes its share of the bonds, so a formally empty shell has one too.", "What a shell has below the lowest energy that is counted, as in the 2s bands of N, O and F, is left out, so its count can be short.", "Energies are from the valence-band top, and states are counted down to −12 eV. A shell may have gaps between its marks, so its centre is a mean and needn't be a level. Weight in a distant band can pull a mark far out, and the centre too.", "In reality the 5f states of Cm are much changed by spin–orbit coupling and by correlation, which are left out, so their figures are only a rough guide.", "The shares of the highest filled and the lowest empty state are means over any states that are degenerate with them. Those within 0.3 eV can differ, since a flatter band nearby can outweigh that state.", "The empty d shell of Ra is projected on for the shares, and not for the counts.", "The d shells of Ra and Cm are wide enough to take in part of the neighbours' states, so their weight in the filled states can be too high.", "The remaining notes are on the crystal's structure and ground state.", "Nearly all the compounds of Cm and Ra from which the hull is built are copies of like elements' compounds, so a missing competing phase is likelier than usual.", "The gap in r²SCAN is typically 20 to 30% too narrow, by our tests.", "With spin–orbit coupling a gap in r²SCAN is usually too narrow, so it needn't be nearer the real one than the gap without.", "r²SCAN can choose the wrong magnetic order, or give one to a crystal that really has none."], "caution": "Some of these results are doubtful; see the notes after them.", "structure": {"cell": {"a": 7.445, "b": 6.223, "c": 7.625, "beta": 117.72}, "sites": [["Ra", "2e", 0.1652, 0.25, 0.3655], ["Ra", "2e", 0.6257, 0.25, 0.8836], ["Al", "2e", 0.6669, 0.25, 0.3375], ["Cm", "2e", 0.1065, 0.25, 0.8527], ["O", "2a", 0, 0, 0], ["O", "2e", 0.4027, 0.25, 0.1733], ["O", "2e", 0.7457, 0.25, 0.5946], ["O", "4f", 0.2349, 0.5185, 0.7254]], "relaxed_in": "r²SCAN", "starting_structure": "a guess, made by putting other elements into another crystal's structure, with its cell estimated from like compounds, by learned potentials and a fit to DFT's volumes"}, "values": {"filled_shells": {"Al 3p": {"electrons_per_atom": 0.8, "centre_eV": -3.68, "lower_mark_eV": -7.3, "upper_mark_eV": -2.5}, "Cm 6d": {"electrons_per_atom": 1.4, "centre_eV": -3.3, "lower_mark_eV": -7.9, "upper_mark_eV": -2.1}, "Cm 5f": {"electrons_per_atom": 7.2, "centre_eV": -0.9, "lower_mark_eV": -2.5, "upper_mark_eV": -0.1}, "O 2p": {"electrons_per_atom": 5.2, "centre_eV": -2.64, "lower_mark_eV": -4.3, "upper_mark_eV": -1.4}}, "shares_within_0.3_eV_of_the_valence_band_top_percent": {"Cm 5f": 67, "O 2p": 28, "Cm 6d": 1, "Ra 6d": 1, "the rest": 3}, "shares_within_0.3_eV_of_the_conduction_band_bottom_percent": {"Ra 6d": 24, "O 2p": 5, "Cm 6d": 3, "Al 3p": 2, "Cm 5f": 1, "the rest": 65}, "shares_of_the_highest_filled_state_percent": {"Cm 5f": 63, "O 2p": 33, "Cm 6d": 1, "the rest": 2}, "shares_of_the_lowest_empty_state_percent": {"Ra 6d": 20, "O 2p": 3, "Cm 6d": 3, "Al 3p": 2, "the rest": 72}}, "ground_state": {"method": "r²SCAN", "program": "our DFT code", "energy_above_hull_meV_per_atom": 0, "magnetic_order": "antiferromagnetic"}, "notes_on_the_results": {"notes": ["The rest of the states lies in shells that aren't named, such as most elements' outer s, or in no orbital, as between the atoms. At the conduction-band bottom it is so large that the named shells are a poor description. Most metals' empty p shells aren't projected on, so their neighbours' counts and shares take in part of that weight.", "The remaining notes are on the crystal's structure and ground state.", "The crystal's relaxation began in space group P2_1 with 18 atoms in the primitive cell, and ended within 0.03 Å of the higher symmetry of space group P2_1/m."]}, "run_times": {"this_property": ["Our DFT code, r²SCAN single point with density of states, 2 runs (18 atoms, 4×4×4 k-mesh, 648-point k-mesh for the density of states, spin-polarised): 3.9 to 7.2 min each on 16 vCPUs (Intel Xeon).", "Of these, the runs added for the analysis of the shells (methods run: r²SCAN) used 62 vCPU-minutes.", "Of these, the runs added for the analysis of the band edges (methods run: r²SCAN) used 1.9 vCPU-hours.", "A calculation may also rest on runs that weren't added for it."]}}